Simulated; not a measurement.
{"material": "I-42m Cu₂CdSiTe₄(110) on Pnma LaYO₃(100)", "family": "junctions of semiconductors and insulators", "design": {"substrate": "LaYO3", "film": "Cu2CdSiTe4", "fit": 1}, "method": "One abrupt interface between two stoichiometric slabs in vacuum, at 0 K, with the film strained to the substrate. Indices are on the axes of each space group's standard setting. Each crystal was relaxed beforehand in r²SCAN+rVV10 in VASP. The learned potential PET-MAD ranked its faces and endings, and with D3 chose the arrangement, and but for magnetic metals and some other magnets set the film's thinning and inner displacements and each slab's far face, which DFT holds as they are. r²SCAN+rVV10 in our DFT code (PAW, 480 eV, dipole correction) relaxed up to 6 Å on each side of the interface, and the same atoms of each slab alone, for up to three pairs of endings. The values are those of the pair with the highest work of separation less the cost of its two cuts, which is the potential's less what the bare slabs gain in DFT. Band edges are those of the unstrained bulk crystals in HSE06, plus any spin–orbit shift from r²SCAN in VASP, lined up by the atoms' potentials in each slab's middle, and followed to the interface along any field there.", "check_against_measurements": {"summary": "The valence offsets were compared with published measurements on 103 pairs, whatever face was measured, and the conduction offsets on 40, many of them derived from measured gaps. They were 0.91 and 0.93 eV off (root mean square). Half of the valence offsets were within 0.38 eV, but 19 missed by over 1 eV, and the worst by 3.9 eV. Sorted afterwards, those with a face that is said to be made neutral by a partly filled plane, or with a warning of a field, did no better than predicting no change, and those with a gap of over 6 eV were about 1.2 eV off. The work and the dipole are unchecked. About a fifth of the library was added after this comparison: most of its magnets, ordered alloys and semimetals, every crystal of over 24 atoms, and those with Pr, Nd or a noble gas.", "properties": {"valence offset": {"bar": "missed, with a mean error in a change of 0.92 eV, against a bar of 0.35 and 1.76 for predicting no change", "least_change_taken_as_resolved": "0.95 eV"}, "conduction offset": {"bar": "missed, with a mean error in a change of 0.70 eV, against a bar of 0.35 and 1.42 for predicting no change", "least_change_taken_as_resolved": "0.95 eV"}}}, "known_limit": "Our DFT code often warns that a k-mesh, which is shifted off Γ, lacks the crystal's symmetry. For 107 bulk crystals with that warning, the HSE06 gaps were within 0.1 eV of VASP's. Its effect on the slabs is untested.", "warnings": ["Nothing tests how far the two crystals would react in time, or whether this interface could be grown. Other faces, endings or oxygen contents can give very different values."], "caution": "Some of these results are doubtful; see the notes after them.", "substrate": {"formula": "LaYO3", "space_group": "Pnma", "lattice_lengths_A": [6.075, 8.487, 5.868], "face": "(100)", "cells_in_the_ending": 1, "outer_planes_before_relaxing": "O₂, LaO at 0.8 Å, Y₂ at 1.2 Å, LaO at 1.5 Å", "on_the_relaxed_bare_face": "each element's outermost atom lies at a depth of 0.0 Å for O, 0.6 Å for La and 0.8 Å for Y", "hse06_gap_eV": 6.36, "r2scan_rvv10_gap_without_spin_orbit_coupling_eV": 4.99, "spin_orbit_coupling_included": true, "bare_ionisation_energy_eV": 6.52, "bare_electron_affinity_eV": 0.17}, "film": {"formula": "Cu2CdSiTe4", "space_group": "I-42m", "lattice_lengths_A": [6.119, 6.119, 11.788], "face": "(110)", "cells_in_the_ending": 1, "outer_planes_before_relaxing": "CuTe, CdSiTe₂ at 2.2 Å (the cut goes through a plane of Cu₂Te₂, and leaves it partly filled, with CuTe)", "on_the_relaxed_bare_face": "each element's outermost atom lies at a depth of 0.0 Å for Te, 0.8 Å for Cu, 2.1 Å for Si and 2.9 Å for Cd", "note": "The lattice lengths are the unstrained crystal's, and the bare levels the strained film's.", "hse06_gap_eV": 1.14, "r2scan_rvv10_gap_without_spin_orbit_coupling_eV": 0.75, "spin_orbit_coupling_included": true, "bare_ionisation_energy_eV": 5.27, "bare_electron_affinity_eV": 4.13}, "fit": "2 cells of Cu₂CdSiTe₄(110) on 2 of LaYO₃(100), with [1-10] along [010], in 99.6 Å² and 216 atoms; the film is strained by −0.4% and −1.9% in the plane and +0.9% along its normal", "values": {"valence_offset_eV": 1.97, "conduction_offset_eV": -3.25, "work_of_separation_J_per_m2": 0.75, "shortest_distance_across_A": 1.8, "interface_dipole_eV": 0.72, "alignment": "straddling (type I), with the lower conduction edge in Cu₂CdSiTe₄ and the higher valence edge in Cu₂CdSiTe₄"}, "standard_errors": {}, "definitions": {"valence_offset_eV": "The film's valence edge less the substrate's.", "conduction_offset_eV": "The film's conduction edge less the substrate's.", "work_of_separation_J_per_m2": "The energy to part the interface into two relaxed slabs, with the film still strained.", "shortest_distance_across_A": "The shortest distance between an atom of the substrate and one of the film.", "interface_dipole_eV": "How far joining raises the film's levels against the substrate's, from where a common vacuum level puts them."}, "search": ["the learned potential PET-MAD, with D3's dispersion, relaxed 32 placings, and has a work of separation of 0.82 J/m² for this one", "LaYO₃ ends, before relaxing and in one cell of its face, in O₂, LaO at 0.8 Å, Y₂ at 1.2 Å, LaO at 1.5 Å", "Cu₂CdSiTe₄ ends, before relaxing and in one cell of its face, in CuTe, CdSiTe₂ at 2.2 Å (the cut goes through a plane of Cu₂Te₂, and leaves it partly filled, with CuTe)"], "other_endings": [], "bonding": "shortest distance across 1.80 Å (Cu–O, the film's atom first); contacts within 1.17 times their covalent radii and 0.7 Å of both atoms' shortest: Cu–O 2.0 per nm² at 1.80–1.89 Å, Te–Y 3.0 per nm² at 3.33–3.76 Å, Te–La 1.0 per nm² at 3.48 Å", "structure": {"cell_A": [[0.0, 8.487, 0.0], [-11.735, 0.0, 0.0], [0.0, 0.0, 60.48]], "symbols": "O O O La Y Y La O O O O O O La Y Y La O O O O O O La Y Y La O O O O O O La Y Y La O O O O O O La Y Y La O O O O O O La Y Y La O O O O O O La Y Y La O O O O O O La Y Y La O O O O O O La Y Y La O O O O O O La Y Y La O O O O O O La Y Y La O O O O O O La Y Y La O O O Cu Te Cd Si Te Te Te Cu Cu Te Cd Si Te Te Te Cu Cu Te Cd Si Te Te Te Cu Cu Te Cd Si Te Te Te Cu Cu Te Cd Si Te Te Te Cu Cu Te Cd Si Te Te Te Cu Cu Te Cd Si Te Te Te Cu Cu Te Cd Si Te Te Te Cu Cu Te Cd Si Te Te Te Cu Cu Te Cd Si Te Te Te Cu Cu Te Cd Si Te Te Te Cu Cu Te Cd Si Te Te Te Cu", "substrate_atoms": 120, "positions_from_the_learned_potential_A": [[-0.75, 4.11, 7.88], [-0.75, 0.13, 7.88], [-3.59, 2.12, 8.35], [-5.92, 6.36, 8.53], [-2.77, 0.1, 8.74], [-2.77, 4.14, 8.74], [-11.67, 2.12, 8.83], [-2.29, 6.36, 8.95], [-4.6, 4.88, 9.9], [-4.6, 7.86, 9.9], [-1.86, 3.69, 10.61], [-1.86, 0.55, 10.61], [-5.1, 2.12, 11.29], [-3.07, 6.37, 11.38], [-5.84, 0.01, 11.69], [-5.84, 4.23, 11.69], [-2.85, 2.12, 12.06], [-0.72, 6.37, 12.0], [-4.06, 4.83, 12.9], [-4.06, 7.9, 12.9], [-1.13, 3.66, 13.58], [-1.13, 0.59, 13.58], [-3.7, 2.12, 14.39], [-5.77, 6.37, 14.46], [-2.93, 0.0, 14.76], [-2.93, 4.24, 14.76], [-0.09, 2.12, 15.06], [-2.17, 6.37, 15.12], [-4.74, 4.83, 15.94], [-4.74, 7.9, 15.94], [-1.81, 3.66, 16.62], [-1.81, 0.59, 16.62], [-5.1, 2.12, 17.43], [-3.03, 6.37, 17.49], [-5.87, 0.0, 17.79], [-5.87, 4.24, 17.79], [-2.84, 2.12, 18.1], [-0.76, 6.37, 18.16], [-4.06, 4.83, 18.97], [-4.06, 7.9, 18.97], [-1.13, 3.66, 19.65], [-1.13, 0.59, 19.65], [-3.71, 2.13, 20.46], [-5.76, 6.36, 20.53], [-2.93, 0.03, 20.86], [-2.94, 4.22, 20.81], [-0.08, 2.12, 21.15], [-2.27, 6.36, 21.14], [-4.8, 4.8, 21.99], [-4.78, 7.91, 21.97], [-1.79, 3.74, 22.73], [-1.72, 0.78, 22.62], [-5.09, 2.1, 23.47], [-2.91, 6.19, 23.57], [-5.71, 8.41, 23.85], [-5.79, 4.28, 23.88], [-2.95, 2.24, 24.14], [-0.6, 6.39, 23.56], [-3.77, 4.4, 24.69], [-3.6, 8.28, 24.64], [-6.62, 4.11, 7.88], [-6.62, 0.13, 7.88], [-9.45, 2.12, 8.35], [-0.05, 6.36, 8.53], [-8.63, 0.1, 8.74], [-8.63, 4.14, 8.74], [-5.81, 2.12, 8.83], [-8.16, 6.36, 8.95], [-10.47, 4.88, 9.9], [-10.47, 7.86, 9.9], [-7.73, 3.69, 10.61], [-7.73, 0.55, 10.61], [-10.96, 2.12, 11.29], [-8.94, 6.37, 11.38], [-11.71, 0.01, 11.69], [-11.7, 4.23, 11.69], [-8.71, 2.12, 12.06], [-6.59, 6.37, 12.0], [-9.93, 4.83, 12.9], [-9.93, 7.9, 12.9], [-6.99, 3.66, 13.58], [-6.99, 0.59, 13.58], [-9.56, 2.12, 14.39], [-11.64, 6.37, 14.46], [-8.8, 0.0, 14.76], [-8.8, 4.24, 14.76], [-5.96, 2.12, 15.06], [-8.04, 6.37, 15.12], [-10.61, 4.83, 15.94], [-10.61, 7.9, 15.94], [-7.68, 3.66, 16.62], [-7.68, 0.59, 16.62], [-10.97, 2.12, 17.43], [-8.89, 6.37, 17.49], [0.0, 0.0, 17.79], [0.0, 4.24, 17.79], [-8.71, 2.12, 18.1], [-6.63, 6.37, 18.16], [-9.93, 4.83, 18.97], [-9.93, 7.9, 18.97], [-6.99, 3.66, 19.65], [-6.99, 0.59, 19.65], [-9.5, 2.12, 20.49], [-11.72, 6.38, 20.6], [-8.79, 8.48, 20.82], [-8.78, 4.25, 20.85], [-6.01, 2.12, 21.17], [-8.06, 6.37, 21.28], [-10.7, 4.66, 21.85], [-10.72, 8.12, 21.87], [-7.56, 3.54, 22.67], [-7.57, 0.54, 22.72], [-11.13, 2.16, 23.62], [-8.71, 6.5, 23.69], [-11.67, 8.44, 23.78], [-11.6, 4.34, 23.76], [-8.85, 2.05, 24.1], [-6.5, 6.37, 24.19], [-9.54, 4.49, 24.68], [-9.66, 8.34, 24.64], [-5.12, 4.11, 51.78], [-6.64, 5.79, 52.6], [-2.42, 5.7, 49.71], [-7.82, 5.44, 50.47], [-3.55, 3.19, 50.18], [-3.74, 7.89, 50.64], [-6.34, 5.49, 48.37], [-4.7, 7.5, 48.29], [-4.98, 3.37, 48.06], [-0.34, 5.4, 47.91], [-7.81, 5.41, 45.96], [-1.96, 5.42, 45.96], [-3.55, 7.37, 45.96], [-3.55, 3.46, 45.96], [-0.4, 5.43, 43.96], [-4.88, 3.3, 43.78], [-4.87, 7.55, 43.78], [-6.26, 5.43, 43.6], [-1.94, 5.41, 41.59], [-7.82, 5.42, 41.6], [-3.55, 3.13, 41.6], [-3.55, 7.7, 41.59], [-6.27, 5.43, 39.59], [-4.88, 7.55, 39.41], [-4.87, 3.31, 39.41], [-0.4, 5.43, 39.23], [-7.81, 5.41, 37.23], [-1.96, 5.42, 37.23], [-3.55, 7.37, 37.23], [-3.55, 3.46, 37.23], [-0.4, 5.43, 35.23], [-4.88, 3.3, 35.05], [-4.87, 7.55, 35.05], [-6.26, 5.43, 34.87], [-1.94, 5.41, 32.86], [-7.82, 5.42, 32.87], [-3.55, 3.13, 32.87], [-3.55, 7.7, 32.86], [-6.26, 5.38, 30.87], [-5.13, 7.64, 30.85], [-4.63, 3.25, 30.49], [-0.38, 5.53, 30.57], [-2.47, 1.38, 29.19], [-1.93, 5.5, 28.59], [-3.66, 7.38, 28.71], [-3.6, 3.64, 28.16], [-0.63, 5.98, 26.53], [-10.2, 4.56, 26.46], [-10.99, 8.36, 51.78], [-0.77, 1.54, 52.6], [-8.29, 1.45, 49.71], [-1.95, 1.19, 50.47], [-9.42, 7.44, 50.18], [-9.61, 3.64, 50.64], [-0.47, 1.25, 48.37], [-10.57, 3.25, 48.29], [-10.85, 7.61, 48.06], [-6.21, 1.15, 47.91], [-1.94, 1.17, 45.96], [-7.82, 1.17, 45.96], [-9.42, 3.13, 45.96], [-9.42, 7.7, 45.96], [-6.27, 1.19, 43.96], [-10.74, 7.55, 43.78], [-10.74, 3.31, 43.78], [-0.4, 1.19, 43.6], [-7.81, 1.17, 41.59], [-1.96, 1.17, 41.6], [-9.42, 7.37, 41.6], [-9.42, 3.46, 41.59], [-0.4, 1.19, 39.59], [-10.74, 3.3, 39.41], [-10.74, 7.55, 39.41], [-6.26, 1.19, 39.23], [-1.94, 1.17, 37.23], [-7.82, 1.17, 37.23], [-9.42, 3.13, 37.23], [-9.42, 7.7, 37.23], [-6.27, 1.19, 35.23], [-10.74, 7.55, 35.05], [-10.74, 3.31, 35.05], [-0.4, 1.19, 34.87], [-7.81, 1.17, 32.86], [-1.96, 1.17, 32.87], [-9.42, 7.37, 32.87], [-9.42, 3.46, 32.86], [-0.33, 1.15, 30.91], [-10.82, 3.36, 30.74], [-10.46, 7.54, 30.48], [-6.35, 1.33, 30.46], [-8.43, 5.71, 29.18], [-7.87, 1.38, 28.41], [-9.62, 3.25, 28.48], [-9.55, 7.98, 28.11], [-6.37, 1.78, 26.44], [-3.71, 8.02, 26.42]], "relaxed_positions_A": [[-0.75, 4.11, 7.88], [-0.75, 0.13, 7.88], [-3.59, 2.12, 8.35], [-5.92, 6.36, 8.53], [-2.77, 0.1, 8.74], [-2.77, 4.14, 8.74], [-11.67, 2.12, 8.83], [-2.29, 6.36, 8.95], [-4.6, 4.88, 9.9], [-4.6, 7.86, 9.9], [-1.86, 3.69, 10.61], [-1.86, 0.55, 10.61], [-5.1, 2.12, 11.29], [-3.07, 6.37, 11.38], [-5.84, 0.01, 11.69], [-5.84, 4.23, 11.69], [-2.85, 2.12, 12.06], [-0.72, 6.37, 12.0], [-4.06, 4.83, 12.9], [-4.06, 7.9, 12.9], [-1.13, 3.66, 13.58], [-1.13, 0.59, 13.58], [-3.7, 2.12, 14.39], [-5.77, 6.37, 14.46], [-2.93, 0.0, 14.76], [-2.93, 4.24, 14.76], [-0.09, 2.12, 15.06], [-2.17, 6.37, 15.12], [-4.74, 4.83, 15.94], [-4.74, 7.9, 15.94], [-1.81, 3.66, 16.62], [-1.81, 0.59, 16.62], [-5.1, 2.12, 17.43], [-3.03, 6.37, 17.49], [-5.87, 0.0, 17.79], [-5.87, 4.24, 17.79], [-2.84, 2.12, 18.1], [-0.76, 6.37, 18.16], [-4.06, 4.83, 18.97], [-4.06, 7.9, 18.97], [-1.13, 3.66, 19.65], [-1.13, 0.59, 19.65], [-3.7, 2.13, 20.5], [-5.76, 6.36, 20.52], [-2.92, 0.02, 20.85], [-2.94, 4.23, 20.8], [-0.09, 2.12, 21.14], [-2.25, 6.36, 21.14], [-4.79, 4.78, 21.99], [-4.74, 7.89, 22.01], [-1.75, 3.75, 22.7], [-1.72, 0.74, 22.62], [-5.13, 2.1, 23.51], [-2.92, 6.21, 23.54], [-5.72, 8.4, 23.85], [-5.79, 4.3, 23.87], [-2.95, 2.24, 24.08], [-0.63, 6.39, 23.69], [-3.77, 4.4, 24.67], [-3.62, 8.29, 24.72], [-6.62, 4.11, 7.88], [-6.62, 0.13, 7.88], [-9.45, 2.12, 8.35], [-0.05, 6.36, 8.53], [-8.63, 0.1, 8.74], [-8.63, 4.14, 8.74], [-5.81, 2.12, 8.83], [-8.16, 6.36, 8.95], [-10.47, 4.88, 9.9], [-10.47, 7.86, 9.9], [-7.73, 3.69, 10.61], [-7.73, 0.55, 10.61], [-10.96, 2.12, 11.29], [-8.94, 6.37, 11.38], [-11.71, 0.01, 11.69], [-11.7, 4.23, 11.69], [-8.71, 2.12, 12.06], [-6.59, 6.37, 12.0], [-9.93, 4.83, 12.9], [-9.93, 7.9, 12.9], [-6.99, 3.66, 13.58], [-6.99, 0.59, 13.58], [-9.56, 2.12, 14.39], [-11.64, 6.37, 14.46], [-8.8, 0.0, 14.76], [-8.8, 4.24, 14.76], [-5.96, 2.12, 15.06], [-8.04, 6.37, 15.12], [-10.61, 4.83, 15.94], [-10.61, 7.9, 15.94], [-7.68, 3.66, 16.62], [-7.68, 0.59, 16.62], [-10.97, 2.12, 17.43], [-8.89, 6.37, 17.49], [0.0, 0.0, 17.79], [0.0, 4.24, 17.79], [-8.71, 2.12, 18.1], [-6.63, 6.37, 18.16], [-9.93, 4.83, 18.97], [-9.93, 7.9, 18.97], [-6.99, 3.66, 19.65], [-6.99, 0.59, 19.65], [-9.5, 2.12, 20.55], [-11.69, 6.38, 20.56], [-8.78, 8.48, 20.82], [-8.77, 4.25, 20.85], [-6.0, 2.13, 21.17], [-8.04, 6.37, 21.25], [-10.64, 4.73, 21.92], [-10.7, 8.09, 21.89], [-7.57, 3.56, 22.68], [-7.56, 0.53, 22.72], [-11.14, 2.16, 23.64], [-8.74, 6.48, 23.66], [-11.66, 8.44, 23.78], [-11.6, 4.35, 23.78], [-8.85, 2.04, 24.07], [-6.52, 6.37, 24.2], [-9.56, 4.48, 24.76], [-9.66, 8.32, 24.64], [-5.2, 4.15, 51.9], [-6.72, 5.82, 52.72], [-2.5, 5.74, 49.83], [-7.9, 5.48, 50.59], [-3.63, 3.23, 50.29], [-3.82, 7.93, 50.76], [-6.42, 5.53, 48.49], [-4.78, 7.53, 48.41], [-5.06, 3.41, 48.18], [-0.42, 5.43, 48.03], [-7.89, 5.45, 46.08], [-2.04, 5.45, 46.08], [-3.63, 7.41, 46.08], [-3.63, 3.49, 46.08], [-0.48, 5.47, 44.08], [-4.96, 3.34, 43.9], [-4.95, 7.59, 43.89], [-6.34, 5.47, 43.71], [-2.02, 5.45, 41.71], [-7.9, 5.45, 41.71], [-3.63, 3.17, 41.71], [-3.63, 7.74, 41.71], [-6.35, 5.47, 39.71], [-4.96, 7.59, 39.53], [-4.95, 3.35, 39.53], [-0.48, 5.47, 39.35], [-7.89, 5.45, 37.35], [-2.04, 5.45, 37.35], [-3.63, 7.41, 37.35], [-3.63, 3.49, 37.35], [-0.48, 5.47, 35.35], [-4.96, 3.34, 35.17], [-4.95, 7.59, 35.16], [-6.34, 5.47, 34.98], [-2.02, 5.45, 32.98], [-7.9, 5.45, 32.98], [-3.63, 3.17, 32.98], [-3.63, 7.74, 32.98], [-6.35, 5.43, 30.97], [-5.13, 7.65, 30.9], [-4.8, 3.32, 30.67], [-0.41, 5.53, 30.73], [-2.48, 1.3, 29.21], [-1.94, 5.45, 28.72], [-3.71, 7.33, 28.77], [-3.66, 3.62, 28.39], [-0.65, 5.88, 26.68], [-10.21, 4.58, 26.53], [-11.07, 8.4, 51.9], [-0.85, 1.58, 52.72], [-8.37, 1.49, 49.83], [-2.03, 1.23, 50.59], [-9.5, 7.47, 50.29], [-9.69, 3.68, 50.76], [-0.55, 1.29, 48.49], [-10.65, 3.29, 48.41], [-10.93, 7.65, 48.18], [-6.29, 1.19, 48.03], [-2.02, 1.21, 46.08], [-7.9, 1.21, 46.08], [-9.5, 3.17, 46.08], [-9.5, 7.74, 46.08], [-6.35, 1.22, 44.08], [-10.82, 7.59, 43.9], [-10.82, 3.35, 43.89], [-0.48, 1.23, 43.71], [-7.89, 1.21, 41.71], [-2.04, 1.21, 41.71], [-9.5, 7.41, 41.71], [-9.5, 3.49, 41.71], [-0.48, 1.22, 39.71], [-10.82, 3.34, 39.53], [-10.82, 7.59, 39.53], [-6.34, 1.23, 39.35], [-2.02, 1.21, 37.35], [-7.9, 1.21, 37.35], [-9.5, 3.17, 37.35], [-9.5, 7.74, 37.35], [-6.35, 1.22, 35.35], [-10.82, 7.59, 35.17], [-10.82, 3.35, 35.16], [-0.48, 1.23, 34.98], [-7.89, 1.21, 32.98], [-2.04, 1.21, 32.98], [-9.5, 7.41, 32.98], [-9.5, 3.49, 32.98], [-0.4, 1.19, 31.02], [-10.84, 3.37, 30.81], [-10.59, 7.58, 30.62], [-6.4, 1.32, 30.6], [-8.45, 5.58, 29.13], [-7.89, 1.34, 28.51], [-9.71, 3.16, 28.53], [-9.57, 7.93, 28.28], [-6.42, 1.74, 26.55], [-3.75, 8.01, 26.49]], "largest_force_eV_per_A": 0.062}, "notes_on_the_results": {"warnings": ["Cu₂CdSiTe₄'s bare levels, and so the dipole, are those of its partly filled plane, and may be far from a real surface's. So may the line-up, where the crystals hardly bond.", "The joined cell has rearranged, moving an atom of Cu in Cu₂CdSiTe₄ by 1.4 Å, and another search could end elsewhere.", "The crystals have begun to react or mix, and the values include that. These atoms have lost at least half of their shortest bonds to their own crystal, and are bonded to the other: 1 Te of Cu₂CdSiTe₄ (from Cu to Y) and 1 Cu of Cu₂CdSiTe₄ (from Te to O)."]}, "run_times": ["structure search with the learned potential PET-MAD and D3 (216 atoms): 636 s on 16 vCPUs (AMD EPYC).", "r²SCAN+rVV10 potentials and edges of a bulk crystal in our DFT code, 2 runs (8 to 20 atoms): 8 s each on 16 vCPUs (AMD EPYC).", "HSE06 band edges of a bulk crystal in our DFT code (20 atoms): 29 s on 60 vCPUs (AMD EPYC).", "HSE06 band edges of a bulk crystal in our DFT code (8 atoms): 15 s on 16 vCPUs (AMD EPYC).", "r²SCAN+rVV10 relaxation of a slab in our DFT code, 3 runs (96 to 216 atoms): 105 to 2,440 s each on 16 vCPUs (AMD EPYC, Intel Xeon).", "r²SCAN+rVV10 single point of a slab in our DFT code, 3 runs (96 to 216 atoms): 103 to 821 s each on 16 vCPUs (AMD EPYC)."]}